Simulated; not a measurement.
{"material": "Cmc2₁ BaMgF₄(010) on I-42d CuAlTe₂(110)", "family": "junctions of semiconductors and insulators", "design": {"substrate": "CuAlTe2", "film": "BaMgF4", "fit": 1}, "method": "One abrupt interface between two stoichiometric slabs in vacuum, at 0 K, with the film strained to the substrate. Indices are on the axes of each space group's standard setting. Each crystal was relaxed beforehand in r²SCAN+rVV10 in VASP. The learned potential PET-MAD ranked its faces and endings, and with D3 chose the arrangement, and but for magnetic metals and some other magnets set the film's thinning and inner displacements and each slab's far face, which DFT holds as they are. r²SCAN+rVV10 in our DFT code (PAW, 480 eV, dipole correction) relaxed up to 6 Å on each side of the interface, and the same atoms of each slab alone, for up to three pairs of endings. The values are those of the pair with the highest work of separation less the cost of its two cuts, which is the potential's less what the bare slabs gain in DFT. Band edges are those of the unstrained bulk crystals in HSE06, plus any spin–orbit shift from r²SCAN in VASP, lined up by the atoms' potentials in each slab's middle, and followed to the interface along any field there.", "check_against_measurements": {"summary": "The valence offsets were compared with published measurements on 103 pairs, whatever face was measured, and the conduction offsets on 40, many of them derived from measured gaps. They were 0.91 and 0.93 eV off (root mean square). Half of the valence offsets were within 0.38 eV, but 19 missed by over 1 eV, and the worst by 3.9 eV. Sorted afterwards, those with a face that is said to be made neutral by a partly filled plane, or with a warning of a field, did no better than predicting no change, and those with a gap of over 6 eV were about 1.2 eV off. The work and the dipole are unchecked. About a fifth of the library was added after this comparison: most of its magnets, ordered alloys and semimetals, every crystal of over 24 atoms, and those with Pr, Nd or a noble gas.", "properties": {"valence offset": {"bar": "missed, with a mean error in a change of 0.92 eV, against a bar of 0.35 and 1.76 for predicting no change", "least_change_taken_as_resolved": "0.95 eV"}, "conduction offset": {"bar": "missed, with a mean error in a change of 0.70 eV, against a bar of 0.35 and 1.42 for predicting no change", "least_change_taken_as_resolved": "0.95 eV"}}}, "known_limit": "Our DFT code often warns that a k-mesh, which is shifted off Γ, lacks the crystal's symmetry. For 107 bulk crystals with that warning, the HSE06 gaps were within 0.1 eV of VASP's. Its effect on the slabs is untested.", "warnings": ["Nothing tests how far the two crystals would react in time, or whether this interface could be grown. Other faces, endings or oxygen contents can give very different values."], "substrate": {"formula": "CuAlTe2", "space_group": "I-42d", "lattice_lengths_A": [6.017, 6.017, 11.96], "face": "(110)", "cells_in_the_ending": 1, "outer_planes_before_relaxing": "CuAlTe₂, CuAlTe₂ at 2.2 Å", "on_the_relaxed_bare_face": "each element's outermost atom lies at a depth of 0.0 Å for Te, 1.0 Å for Cu and 1.2 Å for Al", "hse06_gap_eV": 2.11, "r2scan_rvv10_gap_without_spin_orbit_coupling_eV": 1.69, "spin_orbit_coupling_included": true, "bare_ionisation_energy_eV": 5.33, "bare_electron_affinity_eV": 3.22}, "film": {"formula": "BaMgF4", "space_group": "Cmc2_1", "lattice_lengths_A": [4.108, 14.245, 5.765], "face": "(010)", "cells_in_the_ending": 1, "outer_planes_before_relaxing": "F, F at 0.4 Å, Ba at 0.7 Å, MgF at 1.6 Å", "on_the_relaxed_bare_face": "each element's outermost atom lies at a depth of 0.0 Å for F, 0.9 Å for Ba and 1.4 Å for Mg", "note": "The lattice lengths are the unstrained crystal's, and the bare levels the strained film's.", "hse06_gap_eV": 9.46, "r2scan_rvv10_gap_without_spin_orbit_coupling_eV": 8.11, "spin_orbit_coupling_included": true, "bare_ionisation_energy_eV": 9.91, "bare_electron_affinity_eV": 0.45}, "fit": "2 cells of BaMgF₄(010) on 1 of CuAlTe₂(110), with [10-1] along [1-11], in 50.9 Å² and 108 atoms; the film is strained by +3.7% and +3.6% in the plane and −2.4% along its normal", "values": {"valence_offset_eV": -6.06, "conduction_offset_eV": 1.3, "work_of_separation_J_per_m2": 0.63, "shortest_distance_across_A": 1.82, "interface_dipole_eV": -1.48, "alignment": "straddling (type I), with the lower conduction edge in CuAlTe₂ and the higher valence edge in CuAlTe₂"}, "standard_errors": {}, "definitions": {"valence_offset_eV": "The film's valence edge less the substrate's.", "conduction_offset_eV": "The film's conduction edge less the substrate's.", "work_of_separation_J_per_m2": "The energy to part the interface into two relaxed slabs, with the film still strained.", "shortest_distance_across_A": "The shortest distance between an atom of the substrate and one of the film.", "interface_dipole_eV": "How far joining raises the film's levels against the substrate's, from where a common vacuum level puts them."}, "search": ["the learned potential PET-MAD, with D3's dispersion, relaxed 32 placings, and has a work of separation of 0.66 J/m² for this one", "CuAlTe₂ ends, before relaxing and in one cell of its face, in CuAlTe₂, CuAlTe₂ at 2.2 Å", "BaMgF₄ ends, before relaxing and in one cell of its face, in F, F at 0.4 Å, Ba at 0.7 Å, MgF at 1.6 Å"], "other_endings": [], "bonding": "shortest distance across 1.82 Å (F–Al, the film's atom first); contacts within 1.17 times their covalent radii and 0.7 Å of both atoms' shortest: F–Al 2.0 per nm² at 1.82 Å, Ba–Te 3.9 per nm² at 3.49–3.58 Å", "structure": {"cell_A": [[7.339, 0.0, 0.0], [-2.406, 6.934, 0.0], [0.0, 0.0, 51.84]], "symbols": "Te Cu Al Te Te Cu Al Te Te Cu Al Te Te Cu Al Te Te Cu Al Te Te Cu Al Te Te Cu Al Te Te Cu Al Te Te Cu Al Te F F Ba Mg F F F F Mg Ba F F F F Ba Mg F F F F Mg Ba F F F F Ba Mg F F F F Mg Ba F F F F Ba Mg F F F F Mg Ba F F F F Ba Mg F F F F Mg Ba F F F F Ba Mg F F F F Mg Ba F F", "substrate_atoms": 36, "positions_from_the_learned_potential_A": [[2.34, 6.09, 6.86], [6.93, 0.31, 7.56], [1.87, 3.65, 7.65], [-0.09, 2.57, 6.52], [-1.19, 6.0, 9.04], [-0.84, 3.4, 8.81], [3.65, 0.07, 9.03], [3.84, 2.68, 9.05], [0.06, 2.6, 11.11], [2.49, 3.47, 11.1], [4.92, 6.9, 11.16], [2.44, 6.05, 11.19], [3.66, 2.57, 13.24], [1.26, 6.93, 13.27], [-1.2, 3.47, 13.27], [-1.17, 6.1, 13.31], [2.5, 6.1, 15.36], [-2.41, 6.93, 15.4], [2.47, 3.47, 15.4], [-0.01, 2.57, 15.44], [-1.21, 6.04, 17.49], [-1.2, 3.47, 17.53], [1.26, 6.93, 17.53], [3.71, 2.63, 17.57], [0.03, 2.62, 19.59], [2.48, 3.44, 19.7], [-2.4, 6.93, 19.66], [2.47, 6.03, 19.67], [3.62, 2.58, 21.83], [3.76, 0.0, 21.79], [6.09, 3.47, 21.73], [-1.08, 6.08, 21.76], [2.44, 6.18, 23.94], [7.17, 0.07, 23.56], [2.29, 3.65, 23.89], [-0.08, 2.6, 23.87], [5.48, 1.35, 45.32], [-1.84, 6.56, 44.86], [0.55, 2.25, 44.46], [4.4, 2.11, 43.9], [5.71, 3.79, 43.69], [5.88, 1.06, 42.85], [-1.38, 6.22, 42.25], [0.84, 2.04, 41.53], [6.89, 0.34, 41.35], [5.5, 3.94, 40.53], [5.6, 1.26, 40.21], [-1.89, 6.59, 39.8], [-0.68, 3.12, 38.36], [4.4, 4.72, 37.95], [6.71, 0.48, 37.63], [5.69, 3.81, 36.82], [4.52, 2.03, 36.66], [-0.17, 2.76, 35.93], [2.26, 1.03, 35.28], [6.95, 0.3, 34.55], [0.78, 2.08, 34.39], [4.27, 2.21, 33.58], [-0.5, 2.99, 33.26], [4.22, 4.86, 32.85], [5.42, 1.39, 31.4], [-1.7, 6.46, 31.0], [0.58, 2.21, 30.74], [4.46, 2.09, 29.84], [5.74, 3.75, 29.64], [5.98, 0.98, 28.99], [-1.41, 6.22, 28.32], [3.26, 5.46, 27.46], [6.91, 0.43, 27.34], [3.11, 0.36, 26.8], [5.48, 1.44, 26.5], [-1.8, 6.63, 25.84], [0.61, 4.81, 45.32], [3.03, 3.09, 44.86], [3.01, 5.72, 44.46], [-0.47, 5.58, 43.9], [3.25, 0.32, 43.69], [1.01, 4.53, 42.85], [3.5, 2.76, 42.25], [3.31, 5.5, 41.53], [2.02, 3.81, 41.35], [3.04, 0.48, 40.53], [0.73, 4.72, 40.21], [2.98, 3.12, 39.8], [1.78, 6.59, 38.36], [1.94, 1.26, 37.95], [1.83, 3.94, 37.63], [3.22, 0.34, 36.82], [-0.36, 5.5, 36.66], [2.3, 6.23, 35.93], [4.73, 4.49, 35.28], [2.08, 3.77, 34.55], [3.25, 5.54, 34.39], [-0.6, 5.68, 33.58], [1.97, 6.46, 33.26], [1.75, 1.39, 32.85], [0.55, 4.86, 31.4], [3.17, 2.99, 31.0], [3.05, 5.7, 30.74], [-0.44, 5.53, 29.87], [3.29, 0.32, 29.63], [1.09, 4.48, 29.01], [3.51, 2.77, 28.2], [0.93, 2.03, 27.53], [1.97, 3.8, 27.42], [5.47, 4.04, 26.67], [0.6, 4.73, 26.46], [2.87, 3.12, 25.52]], "relaxed_positions_A": [[2.34, 6.09, 6.86], [6.93, 0.31, 7.56], [1.87, 3.65, 7.65], [-0.09, 2.57, 6.52], [-1.19, 6.0, 9.04], [-0.84, 3.4, 8.81], [3.65, 0.07, 9.03], [3.84, 2.68, 9.05], [0.06, 2.6, 11.11], [2.49, 3.47, 11.1], [4.92, 6.9, 11.16], [2.44, 6.05, 11.19], [3.66, 2.57, 13.24], [1.26, 6.93, 13.27], [-1.2, 3.47, 13.27], [-1.17, 6.1, 13.31], [2.5, 6.1, 15.36], [-2.41, 6.93, 15.4], [2.47, 3.47, 15.4], [-0.01, 2.57, 15.44], [-1.21, 6.04, 17.49], [-1.2, 3.47, 17.53], [1.26, 6.93, 17.53], [3.71, 2.63, 17.57], [0.03, 2.62, 19.6], [2.48, 3.45, 19.69], [-2.4, 6.93, 19.65], [2.48, 6.03, 19.68], [3.62, 2.57, 21.84], [3.76, -0.0, 21.78], [6.09, 3.46, 21.73], [-1.09, 6.08, 21.77], [2.43, 6.18, 23.97], [7.14, 0.07, 23.51], [2.3, 3.65, 23.88], [-0.08, 2.58, 23.89], [5.48, 1.35, 45.3], [-1.85, 6.56, 44.84], [0.54, 2.25, 44.44], [4.4, 2.12, 43.88], [5.71, 3.79, 43.68], [5.88, 1.06, 42.84], [-1.38, 6.23, 42.24], [0.84, 2.04, 41.52], [6.89, 0.35, 41.34], [5.5, 3.95, 40.52], [5.6, 1.26, 40.19], [-1.89, 6.59, 39.79], [-0.69, 3.13, 38.34], [4.4, 4.72, 37.94], [6.7, 0.48, 37.61], [5.69, 3.81, 36.8], [4.51, 2.04, 36.64], [-0.17, 2.76, 35.91], [2.26, 1.03, 35.26], [6.95, 0.3, 34.53], [0.78, 2.08, 34.38], [4.27, 2.21, 33.57], [-0.5, 2.99, 33.24], [4.21, 4.86, 32.84], [5.42, 1.39, 31.39], [-1.71, 6.46, 30.99], [0.59, 2.21, 30.67], [4.46, 2.09, 29.81], [5.74, 3.75, 29.65], [6.0, 0.97, 29.02], [-1.43, 6.23, 28.32], [3.24, 5.47, 27.51], [6.88, 0.44, 27.34], [3.05, 0.4, 26.73], [5.44, 1.47, 26.56], [-1.82, 6.65, 25.87], [0.61, 4.81, 45.3], [3.03, 3.09, 44.84], [3.01, 5.72, 44.44], [-0.47, 5.58, 43.88], [3.24, 0.33, 43.68], [1.01, 4.53, 42.84], [3.49, 2.76, 42.24], [3.31, 5.5, 41.52], [2.01, 3.81, 41.34], [3.03, 0.48, 40.52], [0.73, 4.72, 40.19], [2.98, 3.12, 39.79], [1.78, 6.59, 38.34], [1.93, 1.26, 37.94], [1.83, 3.95, 37.61], [3.22, 0.35, 36.8], [-0.36, 5.5, 36.64], [2.29, 6.23, 35.91], [4.73, 4.49, 35.26], [2.08, 3.77, 34.53], [3.25, 5.55, 34.38], [-0.61, 5.68, 33.57], [1.96, 6.46, 33.24], [1.75, 1.39, 32.84], [0.55, 4.86, 31.39], [3.17, 2.99, 30.99], [3.06, 5.69, 30.66], [-0.44, 5.53, 29.84], [3.29, 0.32, 29.63], [1.11, 4.46, 29.03], [3.49, 2.79, 28.2], [0.9, 2.04, 27.57], [1.95, 3.82, 27.41], [5.43, 4.07, 26.59], [0.55, 4.76, 26.52], [2.84, 3.13, 25.54]], "largest_force_eV_per_A": 0.044}, "notes_on_the_results": {"warnings": ["In the slab of BaMgF₄, the elements' potentials have shifted from the bulk's by amounts that differ by 0.28 eV, and their mean places its edges."]}, "run_times": ["structure search with the learned potential PET-MAD and D3 (108 atoms): 262 s on 16 vCPUs (AMD EPYC).", "r²SCAN+rVV10 potentials and edges of a bulk crystal in our DFT code, 2 runs (8 to 12 atoms): 6 to 8 s each on 16 vCPUs (AMD EPYC).", "HSE06 band edges of a bulk crystal in our DFT code, 2 runs (8 to 12 atoms): 13 to 17 s each on 16 vCPUs (AMD EPYC).", "r²SCAN+rVV10 relaxation of a slab in our DFT code, 3 runs (36 to 108 atoms): 39 to 390 s each on 16 vCPUs (Intel Xeon).", "r²SCAN+rVV10 single point of a slab in our DFT code, 3 runs (36 to 108 atoms): 45 to 152 s each on 16 vCPUs (Intel Xeon)."]}